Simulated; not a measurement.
{"material": "Fm-3m BaO(100) on Pnma SrHfO₃(010)", "family": "junctions of semiconductors and insulators", "design": {"substrate": "SrHfO3", "film": "BaO", "fit": 1}, "method": "One abrupt interface between two stoichiometric slabs in vacuum, at 0 K, with the film strained to the substrate. Indices are on the axes of each space group's standard setting. Each crystal was relaxed beforehand in r²SCAN+rVV10 in VASP. The learned potential PET-MAD ranked its faces and endings, and with D3 chose the arrangement, and but for magnetic metals and some other magnets set the film's thinning and inner displacements and each slab's far face, which DFT holds as they are. r²SCAN+rVV10 in our DFT code (PAW, 480 eV, dipole correction) relaxed up to 6 Å on each side of the interface, and the same atoms of each slab alone, for up to three pairs of endings. The values are those of the pair with the highest work of separation less the cost of its two cuts, which is the potential's less what the bare slabs gain in DFT. Band edges are those of the unstrained bulk crystals in HSE06, plus any spin–orbit shift from r²SCAN in VASP, lined up by the atoms' potentials in each slab's middle, and followed to the interface along any field there.", "check_against_measurements": {"summary": "The valence offsets were compared with published measurements on 103 pairs, whatever face was measured, and the conduction offsets on 40, many of them derived from measured gaps. They were 0.91 and 0.93 eV off (root mean square). Half of the valence offsets were within 0.38 eV, but 19 missed by over 1 eV, and the worst by 3.9 eV. Sorted afterwards, those with a face that is said to be made neutral by a partly filled plane, or with a warning of a field, did no better than predicting no change, and those with a gap of over 6 eV were about 1.2 eV off. The work and the dipole are unchecked. About a fifth of the library was added after this comparison: most of its magnets, ordered alloys and semimetals, every crystal of over 24 atoms, and those with Pr, Nd or a noble gas.", "properties": {"valence offset": {"bar": "missed, with a mean error in a change of 0.92 eV, against a bar of 0.35 and 1.76 for predicting no change", "least_change_taken_as_resolved": "0.95 eV"}, "conduction offset": {"bar": "missed, with a mean error in a change of 0.70 eV, against a bar of 0.35 and 1.42 for predicting no change", "least_change_taken_as_resolved": "0.95 eV"}}}, "known_limit": "Our DFT code often warns that a k-mesh, which is shifted off Γ, lacks the crystal's symmetry. For 107 bulk crystals with that warning, the HSE06 gaps were within 0.1 eV of VASP's. Its effect on the slabs is untested.", "warnings": ["Nothing tests how far the two crystals would react in time, or whether this interface could be grown. Other faces, endings or oxygen contents can give very different values."], "substrate": {"formula": "SrHfO3", "space_group": "Pnma", "lattice_lengths_A": [5.779, 8.146, 5.761], "face": "(010)", "cells_in_the_ending": 1, "outer_planes_before_relaxing": "Hf₂O₂, O₂ at 0.6 Å, Sr₂O₂ at 2.3 Å", "on_the_relaxed_bare_face": "each element's outermost atom lies at a depth of 0.0 Å for O, 0.3 Å for Hf and 2.1 Å for Sr", "hse06_gap_eV": 5.74, "r2scan_rvv10_gap_without_spin_orbit_coupling_eV": 4.77, "spin_orbit_coupling_included": true, "bare_ionisation_energy_eV": 6.81, "bare_electron_affinity_eV": 1.06}, "film": {"formula": "BaO", "space_group": "Fm-3m", "lattice_lengths_A": [5.516, 5.516, 5.516], "face": "(100)", "cells_in_the_ending": 1, "outer_planes_before_relaxing": "BaO, BaO at 2.8 Å", "on_the_relaxed_bare_face": "each element's outermost atom lies at a depth of 0.0 Å for Ba and 0.1 Å for O", "note": "The lattice lengths are the unstrained crystal's, and the bare levels the strained film's.", "hse06_gap_eV": 3.23, "r2scan_rvv10_gap_without_spin_orbit_coupling_eV": 2.27, "spin_orbit_coupling_included": true, "bare_ionisation_energy_eV": 4.34, "bare_electron_affinity_eV": 1.11}, "fit": "2 cells of BaO(100) on 1 of SrHfO₃(010), with [010] along [001], in 33.3 Å² and 78 atoms; the film is strained by +4.8% and +4.4% in the plane and −2.5% along its normal", "values": {"valence_offset_eV": 0.5, "conduction_offset_eV": -2.02, "work_of_separation_J_per_m2": 2.89, "shortest_distance_across_A": 2.11, "interface_dipole_eV": -1.97, "alignment": "straddling (type I), with the lower conduction edge in BaO and the higher valence edge in BaO"}, "standard_errors": {}, "definitions": {"valence_offset_eV": "The film's valence edge less the substrate's.", "conduction_offset_eV": "The film's conduction edge less the substrate's.", "work_of_separation_J_per_m2": "The energy to part the interface into two relaxed slabs, with the film still strained.", "shortest_distance_across_A": "The shortest distance between an atom of the substrate and one of the film.", "interface_dipole_eV": "How far joining raises the film's levels against the substrate's, from where a common vacuum level puts them."}, "search": ["the learned potential PET-MAD, with D3's dispersion, relaxed 32 placings of 2 pairs of endings, and has a work of separation of 2.88 J/m² for this one", "SrHfO₃ ends, before relaxing and in one cell of its face, in Hf₂O₂, O₂ at 0.6 Å, Sr₂O₂ at 2.3 Å", "BaO ends, before relaxing and in one cell of its face, in BaO, BaO at 2.8 Å"], "other_endings": ["in the same DFT with SrHfO₃ ending in Sr₂O₂, Hf₂O₂ at 1.9 Å, O₂ at 2.3 Å, which ranks 1.41 J/m² behind: valence offset +0.73 eV, conduction offset −1.79 eV, dipole −0.21 eV and work of separation 1.48 J/m², with a bare ionisation energy of 5.27 eV for SrHfO₃ and Ba–O nearest across (its joined cell's furthest atom, of O, moved 0.19 Å)"], "bonding": "shortest distance across 2.11 Å (O–Hf, the film's atom first); contacts within 1.17 times their covalent radii and 0.7 Å of both atoms' shortest: O–Hf 6.0 per nm² at 2.11 Å, Ba–O 24.0 per nm² at 2.64–3.21 Å", "structure": {"cell_A": [[5.761, 0.0, 0.0], [0.0, 5.779, 0.0], [0.0, 0.0, 50.4]], "symbols": "Sr Sr O O O O Hf Hf O O Sr Sr O O O O Hf Hf O O Sr Sr O O O O Hf Hf O O Sr Sr O O O O Hf Hf O O Sr Sr O O O O Hf Hf O O Ba O Ba O Ba O Ba O Ba O Ba O Ba O Ba O Ba O Ba O Ba O Ba O Ba O Ba O", "substrate_atoms": 50, "positions_from_the_learned_potential_A": [[3.0, 0.22, 7.09], [5.65, 3.11, 7.09], [3.24, 2.73, 6.95], [5.4, 5.62, 6.95], [1.18, 1.71, 8.71], [1.71, 4.6, 8.71], [0.01, 0.02, 8.94], [2.87, 2.91, 8.94], [4.58, 4.08, 9.23], [4.07, 1.19, 9.23], [2.9, 5.63, 11.04], [5.74, 2.74, 11.04], [2.5, 2.99, 11.02], [0.39, 0.1, 11.02], [4.14, 1.26, 12.76], [4.5, 4.15, 12.76], [2.88, 2.89, 13.06], [0.0, 0.0, 13.06], [1.62, 4.52, 13.35], [1.26, 1.63, 13.35], [2.85, 0.14, 15.09], [0.03, 3.03, 15.09], [3.27, 2.81, 15.09], [5.37, 5.7, 15.09], [1.26, 1.63, 16.84], [1.62, 4.52, 16.84], [0.0, 0.0, 17.13], [2.88, 2.89, 17.13], [4.5, 4.15, 17.42], [4.14, 1.26, 17.42], [2.91, 5.64, 19.17], [5.73, 2.75, 19.17], [2.49, 2.97, 19.17], [0.39, 0.08, 19.17], [4.11, 1.23, 20.92], [4.53, 4.12, 20.92], [2.87, 2.89, 21.21], [0.0, 5.78, 21.21], [1.66, 4.55, 21.48], [1.22, 1.66, 21.48], [2.87, 0.14, 23.26], [0.01, 3.03, 23.26], [3.24, 2.8, 23.23], [5.41, 5.69, 23.23], [1.29, 1.6, 25.04], [1.59, 4.49, 25.04], [5.75, 0.01, 25.3], [2.89, 2.9, 25.3], [4.48, 4.17, 25.44], [4.16, 1.28, 25.45], [2.94, 0.04, 43.45], [5.51, 5.48, 43.33], [0.04, 0.04, 40.82], [2.85, 5.72, 40.86], [2.88, 5.76, 38.11], [5.76, 5.76, 38.11], [5.76, 5.76, 35.42], [2.88, 5.76, 35.42], [2.88, 5.76, 32.73], [5.76, 5.76, 32.73], [5.72, 5.74, 30.07], [2.99, 0.04, 30.03], [0.01, 2.86, 27.35], [0.17, 5.78, 27.38], [0.05, 2.93, 43.45], [2.63, 2.6, 43.33], [2.92, 2.93, 40.82], [5.73, 2.83, 40.86], [5.76, 2.87, 38.11], [2.88, 2.87, 38.11], [2.88, 2.87, 35.42], [5.76, 2.87, 35.42], [5.76, 2.87, 32.73], [2.88, 2.87, 32.73], [2.9, 2.85, 30.08], [5.67, 2.92, 30.03], [2.87, 5.75, 27.35], [2.7, 2.9, 27.38]], "relaxed_positions_A": [[3.0, 0.22, 7.09], [5.65, 3.11, 7.09], [3.24, 2.73, 6.95], [5.4, 5.62, 6.95], [1.18, 1.71, 8.71], [1.71, 4.6, 8.71], [0.01, 0.02, 8.94], [2.87, 2.91, 8.94], [4.58, 4.08, 9.23], [4.07, 1.19, 9.23], [2.9, 5.63, 11.04], [5.74, 2.74, 11.04], [2.5, 2.99, 11.02], [0.39, 0.1, 11.02], [4.14, 1.26, 12.76], [4.5, 4.15, 12.76], [2.88, 2.89, 13.06], [0.0, 0.0, 13.06], [1.62, 4.52, 13.35], [1.26, 1.63, 13.35], [2.85, 0.14, 15.09], [0.03, 3.03, 15.09], [3.27, 2.81, 15.09], [5.37, 5.7, 15.09], [1.26, 1.63, 16.84], [1.62, 4.52, 16.84], [0.0, 0.0, 17.13], [2.88, 2.89, 17.13], [4.5, 4.15, 17.42], [4.14, 1.26, 17.42], [2.91, 5.64, 19.17], [5.73, 2.75, 19.17], [2.49, 2.97, 19.17], [0.39, 0.08, 19.17], [4.11, 1.24, 20.93], [4.53, 4.13, 20.93], [2.87, 2.89, 21.2], [0.01, 5.78, 21.2], [1.65, 4.55, 21.48], [1.23, 1.66, 21.48], [2.87, 0.14, 23.25], [0.01, 3.03, 23.25], [3.23, 2.81, 23.24], [5.41, 5.71, 23.24], [1.29, 1.6, 25.07], [1.59, 4.49, 25.06], [5.75, 0.02, 25.29], [2.89, 2.91, 25.29], [4.48, 4.18, 25.44], [4.16, 1.29, 25.45], [2.94, 0.04, 43.44], [5.52, 5.48, 43.32], [0.04, 0.04, 40.8], [2.85, 5.72, 40.85], [2.88, 5.76, 38.1], [5.76, 5.76, 38.1], [5.76, 5.76, 35.41], [2.88, 5.76, 35.41], [2.88, 5.76, 32.72], [5.76, 5.76, 32.72], [5.73, 5.74, 30.05], [2.99, 0.04, 30.05], [0.01, 2.86, 27.33], [0.16, 5.79, 27.39], [0.06, 2.93, 43.44], [2.63, 2.59, 43.32], [2.92, 2.93, 40.8], [5.73, 2.83, 40.85], [5.76, 2.87, 38.1], [2.88, 2.87, 38.1], [2.88, 2.87, 35.41], [5.76, 2.87, 35.41], [5.76, 2.87, 32.72], [2.88, 2.87, 32.72], [2.9, 2.85, 30.05], [5.67, 2.92, 30.05], [2.87, 5.75, 27.33], [2.72, 2.9, 27.39]], "largest_force_eV_per_A": 0.02}, "run_times": ["structure search with the learned potential PET-MAD and D3 (78 atoms): 152 s on 16 vCPUs (AMD EPYC).", "r²SCAN+rVV10 potentials and edges of a bulk crystal in our DFT code, 2 runs (2 to 20 atoms): 4 to 13 s each on 16 vCPUs (AMD EPYC).", "HSE06 band edges of a bulk crystal in our DFT code (20 atoms): 32 s on 60 vCPUs (AMD EPYC).", "HSE06 band edges of a bulk crystal in our DFT code (2 atoms): 5 s on 16 vCPUs (AMD EPYC).", "r²SCAN+rVV10 relaxation of a slab in our DFT code, 5 runs (28 to 78 atoms): 86 to 663 s each on 16 vCPUs (AMD EPYC, Intel Xeon).", "r²SCAN+rVV10 single point of a slab in our DFT code, 5 runs (28 to 78 atoms): 32 to 92 s each on 16 vCPUs (AMD EPYC, Intel Xeon)."]}